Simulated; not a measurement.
{"material": "Fm-3m Au(100) on I-43m Ca₄Al₆O₁₃(100)", "family": "metals on semiconductors and insulators", "design": {"substrate": "Ca4Al6O13", "film": "Au", "fit": 1}, "method": "One abrupt interface between two stoichiometric slabs in vacuum, at 0 K, with the film strained to the substrate. Indices are on the axes of each space group's standard setting. Each crystal was relaxed beforehand in r²SCAN+rVV10 in VASP. The learned potential PET-MAD ranked its faces and endings, and with D3 chose the arrangement, and but for magnetic metals and some other magnets set the film's thinning and inner displacements and each slab's far face, which DFT holds as they are. r²SCAN+rVV10 in our DFT code (PAW, 480 eV, dipole correction) relaxed up to 6 Å on each side of the interface, and the same atoms of each slab alone, for up to three pairs of endings. The values are those of the pair with the highest work of separation less the cost of its two cuts, which is the potential's less what the bare slabs gain in DFT. Band edges are those of the unstrained bulk crystals in HSE06, plus any spin–orbit shift from r²SCAN in VASP, lined up by the atoms' potentials in each slab's middle, and followed to the interface along any field there.", "check_against_measurements": {"summary": "The barriers were compared with published measurements on 249 pairs, whatever face was measured and with a pair's two barriers related by its measured gap, and were 0.45 eV off for electrons and 0.53 for holes (root mean square), with the largest misses on wide gaps. Their differences between two substrates under one metal beat predicting none, though for electrons only narrowly without the gaps of over 5 eV, but those between two metals on one substrate didn't: they were 0.44 eV off against 0.38, though 70% of those measured at 0.2 eV or more had the right sign. The works were compared with those of 62 pairs, mostly from liquid drops on ceramics or glass and then raised by 28% (the median by which the solid metals' calculated surface energies exceed their liquids' measured surface tensions), and were 0.76 J/m² too high on average, most of all on nitrides, SiC and diamond, and their differences were worse than predicting none (1.04 against 0.54 J/m²). The dipole is unchecked. Where two metals' barriers were calculated to differ by 0.65 eV or more, the measured difference was typically a third of that, so a ranking of metals is the calculation's, and may not hold in real contacts. The 25 electron barriers that were calculated at 0.6 eV or less, with 1.5 eV or more for holes, were 0.5 eV too low on average. About a fifth of the library was added after this comparison: most of its magnets, ordered alloys and semimetals, every crystal of over 24 atoms, and those with Pr, Nd or a noble gas. Eleven electron barriers with those metals, seven of them Cr's, were then 0.77 eV off, or 0.43 without Cr on BN, which was 2.2 eV too low. Three more were stopped unfinished.", "properties": {"electron barrier": {"bar": "missed, with an error in a change of substrate of 0.63 eV, against a bar of 0.40 and 1.31 for predicting no change", "least_change_taken_as_resolved": "0.65 eV"}, "hole barrier": {"bar": "missed, with an error in a change of substrate of 0.80 eV, against a bar of 0.40 and 1.71 for predicting no change", "least_change_taken_as_resolved": "0.8 eV"}}, "failed": {"a barrier's change between two metals on one substrate": "an error of 0.44 eV, against a bar of 0.40 and 0.38 for predicting no change", "work of separation": "an error in a change of 1.04 J/m², against a bar of 0.45 and 0.54 for predicting no change"}}, "warnings": ["Nothing tests how far the two crystals would react in time, or whether this interface could be grown. Other faces, endings or oxygen contents can give very different values."], "caution": "Some of these results are doubtful; see the notes after them.", "substrate": {"formula": "Ca4Al6O13", "space_group": "I-43m", "lattice_lengths_A": [8.784, 8.784, 8.784], "face": "(100)", "cells_in_the_ending": 1, "outer_planes_before_relaxing": "CaO, Al at 1.0 Å, CaO₃ at 1.9 Å, O₂ at 2.4 Å (the cut goes through a plane of Ca₂O₄, and leaves it partly filled, with CaO)", "on_the_relaxed_bare_face": "each element's outermost atom lies at a depth of 0.0 Å for O, 0.1 Å for Ca and 0.6 Å for Al", "hse06_gap_eV": 5.6, "r2scan_rvv10_gap_without_spin_orbit_coupling_eV": 4.43, "spin_orbit_coupling_included": false, "bare_ionisation_energy_eV": 6.26, "bare_electron_affinity_eV": 0.67}, "film": {"formula": "Au", "space_group": "Fm-3m", "lattice_lengths_A": [4.112, 4.112, 4.112], "face": "(100)", "cells_in_the_ending": 1, "outer_planes_before_relaxing": "Au, Au at 2.1 Å", "note": "The lattice lengths are the unstrained crystal's, and the bare levels the strained film's.", "bare_work_function_eV": 5.11}, "fit": "9 cells of Au(100) on 1 of Ca₄Al₆O₁₃(100), with [01-1] along [001], in 77.2 Å² and 169 atoms; the film is strained by +0.7% and +0.7% in the plane and −1.2% along its normal", "values": {"electron_barrier_eV": 2.69, "hole_barrier_eV": 2.91, "work_of_separation_J_per_m2": 0.62, "shortest_distance_across_A": 2.26, "interface_dipole_eV": 1.75}, "standard_errors": {}, "definitions": {"electron_barrier_eV": "The substrate's conduction edge less the Fermi level.", "hole_barrier_eV": "The Fermi level less the substrate's valence edge.", "work_of_separation_J_per_m2": "The energy to part the interface into two relaxed slabs, with the film still strained.", "shortest_distance_across_A": "The shortest distance between an atom of the substrate and one of the film.", "interface_dipole_eV": "How far joining raises the film's levels against the substrate's, from where a common vacuum level puts them."}, "search": ["the learned potential PET-MAD, with D3's dispersion, relaxed 32 placings, and has a work of separation of 0.70 J/m² for this one", "Ca₄Al₆O₁₃ ends, before relaxing and in one cell of its face, in CaO, Al at 1.0 Å, CaO₃ at 1.9 Å, O₂ at 2.4 Å (the cut goes through a plane of Ca₂O₄, and leaves it partly filled, with CaO)"], "other_endings": [], "bonding": "shortest distance across 2.26 Å (Au–O, the film's atom first); contacts within 1.17 times their covalent radii and 0.7 Å of both atoms' shortest: Au–O 1.3 per nm² at 2.26 Å, Au–Al 3.9 per nm² at 2.68–2.96 Å, Au–Ca 7.8 per nm² at 2.89–3.57 Å", "structure": {"cell_A": [[8.784, 0.0, 0.0], [0.0, 8.784, 0.0], [0.0, 0.0, 48.0]], "symbols": "O Ca Al Ca O O O O O Al Al Al Al O O O O O O O Ca Ca Al Al Ca Ca O O O O O O Al Al Al Al O O O O O O O Ca Ca Al Al Ca Ca O O O O O O Al Al Al Al O O O O O O O Ca Ca Al Al Ca Ca O O O O O O Al Al Al Al O O O O O O O Ca Ca Al Al Ca Ca O O O O O O Al Al Al Al O O O O O O Ca Al Ca O Au Au Au Au Au Au Au Au Au Au Au Au Au Au Au Au Au Au Au Au Au Au Au Au Au Au Au Au Au Au Au Au Au Au Au Au Au Au Au Au Au Au Au Au Au Au Au Au Au Au Au Au Au Au", "substrate_atoms": 115, "positions_from_the_learned_potential_A": [[0.8, 2.04, 6.88], [3.03, 1.89, 6.96], [0.29, 3.56, 7.45], [7.35, 1.17, 8.08], [4.99, 1.2, 7.98], [7.48, 3.46, 8.04], [1.29, 4.85, 7.88], [3.2, 3.09, 8.7], [5.71, 5.69, 8.54], [6.62, 4.37, 9.26], [4.61, 6.43, 9.55], [2.23, 4.42, 9.28], [4.48, 2.11, 9.39], [8.44, 0.33, 9.73], [3.15, 5.72, 10.05], [5.65, 3.17, 10.14], [3.62, 1.18, 10.62], [5.22, 7.58, 10.64], [1.28, 3.7, 10.58], [7.58, 5.14, 10.52], [7.53, 7.42, 10.74], [1.32, 1.42, 10.73], [0.0, 4.4, 11.54], [4.39, 8.78, 11.63], [2.99, 5.71, 12.4], [5.78, 3.04, 12.4], [0.77, 5.64, 12.52], [8.02, 3.18, 12.54], [3.18, 7.94, 12.58], [5.58, 0.81, 12.6], [7.55, 7.55, 12.99], [1.23, 1.23, 12.99], [2.2, 8.78, 13.77], [0.0, 2.2, 13.77], [6.59, 0.0, 13.77], [0.0, 6.59, 13.77], [4.39, 4.39, 13.77], [7.55, 1.23, 14.56], [1.23, 7.55, 14.56], [8.0, 5.62, 15.0], [0.79, 3.16, 15.0], [5.62, 8.0, 15.0], [3.16, 0.79, 15.0], [3.04, 3.04, 15.12], [5.74, 5.74, 15.12], [4.39, 0.0, 15.97], [0.0, 4.39, 15.97], [7.43, 1.35, 16.82], [1.35, 7.43, 16.82], [5.18, 1.23, 16.94], [3.6, 7.55, 16.94], [7.55, 3.6, 16.94], [1.23, 5.18, 16.94], [3.16, 3.16, 17.38], [5.62, 5.62, 17.38], [6.59, 4.39, 18.17], [4.39, 6.59, 18.17], [2.2, 4.39, 18.17], [4.39, 2.2, 18.17], [0.0, 0.0, 18.17], [3.16, 5.62, 18.95], [5.62, 3.16, 18.95], [3.6, 1.23, 19.4], [5.18, 7.55, 19.4], [1.23, 3.6, 19.4], [7.55, 5.18, 19.4], [7.43, 7.43, 19.52], [1.35, 1.35, 19.52], [0.0, 4.39, 20.36], [4.39, 0.0, 20.36], [3.04, 5.74, 21.21], [5.74, 3.04, 21.21], [0.79, 5.62, 21.33], [8.0, 3.16, 21.33], [3.16, 8.0, 21.33], [5.62, 0.79, 21.33], [7.55, 7.55, 21.77], [1.23, 1.23, 21.77], [2.2, 8.78, 22.56], [0.0, 2.2, 22.56], [6.59, 0.0, 22.56], [0.0, 6.59, 22.56], [4.39, 4.39, 22.56], [7.55, 1.23, 23.34], [1.23, 7.55, 23.34], [7.99, 5.65, 23.79], [0.72, 3.16, 23.83], [5.6, 7.91, 23.74], [3.2, 0.79, 23.77], [2.99, 3.04, 23.87], [5.77, 5.67, 24.09], [4.42, 8.74, 24.72], [8.75, 4.43, 24.78], [7.52, 1.52, 25.56], [1.25, 7.41, 25.58], [5.23, 1.12, 25.73], [3.59, 7.51, 25.7], [7.42, 3.8, 25.72], [1.21, 5.15, 25.75], [3.29, 3.31, 26.09], [5.63, 5.72, 26.52], [6.56, 4.36, 27.16], [4.14, 6.43, 26.9], [2.17, 4.36, 26.99], [4.34, 2.16, 26.87], [0.21, 0.24, 26.61], [2.96, 5.67, 27.83], [5.7, 2.92, 27.66], [3.76, 1.05, 28.11], [1.28, 3.31, 28.04], [7.58, 4.8, 28.52], [1.44, 1.01, 28.24], [8.69, 3.58, 29.05], [6.03, 0.93, 28.67], [8.08, 1.94, 29.23], [2.61, 3.55, 41.12], [1.15, 5.01, 39.11], [2.61, 3.55, 37.07], [1.16, 5.03, 35.05], [2.64, 3.59, 33.03], [1.12, 5.01, 30.95], [5.54, 3.55, 41.12], [4.07, 5.01, 39.11], [5.54, 3.55, 37.07], [4.09, 5.02, 35.04], [5.51, 3.61, 32.97], [3.99, 5.06, 30.88], [8.47, 3.55, 41.12], [7.0, 5.01, 39.11], [8.47, 3.55, 37.07], [6.99, 5.03, 35.05], [8.45, 3.61, 33.05], [6.88, 5.17, 30.79], [2.61, 0.62, 41.12], [1.15, 2.08, 39.11], [2.61, 0.63, 37.07], [1.16, 2.09, 35.05], [2.65, 0.6, 33.02], [1.22, 2.12, 31.16], [5.54, 0.62, 41.12], [4.07, 2.08, 39.11], [5.54, 0.63, 37.07], [4.08, 2.09, 35.05], [5.52, 0.64, 32.99], [4.02, 2.12, 30.91], [8.47, 0.62, 41.12], [7.0, 2.08, 39.11], [8.47, 0.63, 37.07], [7.0, 2.1, 35.04], [8.47, 0.62, 33.03], [6.9, 2.21, 31.13], [2.61, 6.48, 41.12], [1.15, 7.94, 39.11], [2.61, 6.48, 37.07], [1.15, 7.94, 35.04], [2.63, 6.48, 32.99], [1.16, 7.93, 31.0], [5.54, 6.48, 41.12], [4.07, 7.94, 39.11], [5.54, 6.48, 37.07], [4.1, 7.94, 35.02], [5.53, 6.46, 32.93], [4.09, 7.95, 30.88], [8.47, 6.48, 41.12], [7.0, 7.94, 39.11], [8.47, 6.48, 37.07], [7.0, 7.94, 35.03], [8.45, 6.46, 32.98], [7.02, 7.97, 31.01]], "relaxed_positions_A": [[0.8, 2.04, 6.88], [3.03, 1.89, 6.96], [0.29, 3.56, 7.45], [7.35, 1.17, 8.08], [4.99, 1.2, 7.98], [7.48, 3.46, 8.04], [1.29, 4.85, 7.88], [3.2, 3.09, 8.7], [5.71, 5.69, 8.54], [6.62, 4.37, 9.26], [4.61, 6.43, 9.55], [2.23, 4.42, 9.28], [4.48, 2.11, 9.39], [8.44, 0.33, 9.73], [3.15, 5.72, 10.05], [5.65, 3.17, 10.14], [3.62, 1.18, 10.62], [5.22, 7.58, 10.64], [1.28, 3.7, 10.58], [7.58, 5.14, 10.52], [7.53, 7.42, 10.74], [1.32, 1.42, 10.73], [0.0, 4.4, 11.54], [4.39, 8.78, 11.63], [2.99, 5.71, 12.4], [5.78, 3.04, 12.4], [0.77, 5.64, 12.52], [8.02, 3.18, 12.54], [3.18, 7.94, 12.58], [5.58, 0.81, 12.6], [7.55, 7.55, 12.99], [1.23, 1.23, 12.99], [2.2, 8.78, 13.77], [0.0, 2.2, 13.77], [6.59, 0.0, 13.77], [0.0, 6.59, 13.77], [4.39, 4.39, 13.77], [7.55, 1.23, 14.56], [1.23, 7.55, 14.56], [8.0, 5.62, 15.0], [0.79, 3.16, 15.0], [5.62, 8.0, 15.0], [3.16, 0.79, 15.0], [3.04, 3.04, 15.12], [5.74, 5.74, 15.12], [4.39, 0.0, 15.97], [0.0, 4.39, 15.97], [7.43, 1.35, 16.82], [1.35, 7.43, 16.82], [5.18, 1.23, 16.94], [3.6, 7.55, 16.94], [7.55, 3.6, 16.94], [1.23, 5.18, 16.94], [3.16, 3.16, 17.38], [5.62, 5.62, 17.38], [6.59, 4.39, 18.17], [4.39, 6.59, 18.17], [2.2, 4.39, 18.17], [4.39, 2.2, 18.17], [0.0, 0.0, 18.17], [3.16, 5.62, 18.95], [5.62, 3.16, 18.95], [3.6, 1.23, 19.4], [5.18, 7.55, 19.4], [1.23, 3.6, 19.4], [7.55, 5.18, 19.4], [7.43, 7.43, 19.52], [1.35, 1.35, 19.52], [0.0, 4.39, 20.36], [4.39, 0.0, 20.36], [3.04, 5.74, 21.21], [5.74, 3.04, 21.21], [0.79, 5.62, 21.33], [8.0, 3.16, 21.33], [3.16, 8.0, 21.33], [5.62, 0.79, 21.33], [7.55, 7.55, 21.77], [1.23, 1.23, 21.77], [2.2, 8.78, 22.56], [0.0, 2.2, 22.56], [6.59, 0.0, 22.56], [0.0, 6.59, 22.56], [4.39, 4.39, 22.56], [7.55, 1.23, 23.34], [1.23, 7.55, 23.34], [8.01, 5.66, 23.81], [0.73, 3.15, 23.83], [5.6, 7.92, 23.75], [3.2, 0.79, 23.78], [3.0, 3.05, 23.88], [5.78, 5.68, 24.04], [4.41, 8.74, 24.74], [8.77, 4.43, 24.79], [7.52, 1.51, 25.55], [1.21, 7.42, 25.59], [5.22, 1.09, 25.79], [3.56, 7.52, 25.71], [7.45, 3.78, 25.72], [1.24, 5.15, 25.75], [3.28, 3.28, 26.11], [5.64, 5.72, 26.45], [6.57, 4.37, 27.14], [4.14, 6.4, 26.86], [2.18, 4.35, 27.0], [4.34, 2.16, 26.92], [0.18, 0.26, 26.64], [3.02, 5.64, 27.85], [5.73, 2.93, 27.65], [3.78, 1.09, 28.2], [1.27, 3.32, 28.06], [7.58, 4.83, 28.49], [1.44, 1.04, 28.24], [8.66, 3.6, 29.03], [6.12, 0.91, 28.61], [8.08, 1.96, 29.24], [2.59, 3.54, 41.02], [1.13, 5.01, 39.01], [2.59, 3.55, 36.97], [1.14, 5.02, 34.97], [2.64, 3.57, 32.96], [1.1, 4.98, 30.98], [5.52, 3.54, 41.02], [4.05, 5.01, 39.01], [5.52, 3.55, 36.97], [4.06, 5.01, 34.98], [5.48, 3.59, 32.93], [3.99, 5.03, 30.88], [8.45, 3.54, 41.02], [6.98, 5.01, 39.01], [8.45, 3.55, 36.97], [6.97, 5.02, 34.98], [8.41, 3.59, 32.99], [6.88, 5.11, 30.85], [2.59, 0.61, 41.02], [1.13, 2.08, 39.01], [2.59, 0.62, 36.97], [1.14, 2.09, 34.95], [2.63, 0.6, 32.97], [1.18, 2.08, 31.14], [5.52, 0.61, 41.02], [4.05, 2.08, 39.01], [5.52, 0.62, 36.97], [4.05, 2.09, 34.98], [5.48, 0.63, 32.97], [3.99, 2.08, 30.83], [8.45, 0.61, 41.02], [6.98, 2.08, 39.01], [8.45, 0.62, 36.97], [6.98, 2.09, 34.97], [8.43, 0.62, 32.99], [6.85, 2.14, 31.12], [2.59, 6.47, 41.02], [1.13, 7.93, 39.01], [2.59, 6.48, 36.97], [1.13, 7.93, 34.96], [2.61, 6.46, 32.95], [1.12, 7.92, 31.04], [5.52, 6.47, 41.02], [4.05, 7.93, 39.01], [5.52, 6.48, 36.97], [4.07, 7.93, 34.96], [5.5, 6.44, 32.93], [4.07, 7.92, 30.94], [8.45, 6.47, 41.02], [6.98, 7.93, 39.01], [8.45, 6.48, 36.97], [6.98, 7.93, 34.96], [8.43, 6.45, 32.96], [6.97, 7.94, 31.03]], "largest_force_eV_per_A": 0.053}, "notes_on_the_results": {"known_limit": "Against measurements of liquid metals on crystals with a gap, this method's works of separation did worse than predicting no change. They are those of ideal, clean faces, and can be many times the measured ones, above all on diamond, SiC and nitrides. ", "warnings": ["Ca₄Al₆O₁₃'s bare levels, and so the dipole, are those of its partly filled plane, and may be far from a real surface's. So may the line-up, where the crystals hardly bond.", "The joined cell has rearranged, moving an atom of Ca in Ca₄Al₆O₁₃ by 2.6 Å, and another search could end elsewhere.", "Alone, the slab of Ca₄Al₆O₁₃ has rearranged, moving an atom of Ca by 1.4 Å. Its bare levels are that slab's, and the work is measured against it."]}, "run_times": ["structure search with the learned potential PET-MAD and D3 (169 atoms): 443 s on 16 vCPUs (AMD EPYC).", "r²SCAN+rVV10 potentials and edges of a bulk crystal in our DFT code (23 atoms): 21 s on 16 vCPUs (Intel Xeon).", "HSE06 band edges of a bulk crystal in our DFT code (23 atoms): 90 s on 16 vCPUs (AMD EPYC).", "r²SCAN+rVV10 relaxation of a slab in our DFT code, 3 runs (54 to 169 atoms): 60 to 592 s each on 16 vCPUs (AMD EPYC).", "r²SCAN+rVV10 single point of a slab in our DFT code, 3 runs (54 to 169 atoms): 57 to 593 s each on 16 vCPUs (AMD EPYC)."]}